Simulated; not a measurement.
{"property": "nucleation of a metal on a surface: a small cluster, flat against heaped", "metal": "Ta", "atoms": 3, "substrate": "bare monoclinic HfO₂(-111)", "series": ["Ta clusters on bare monoclinic HfO₂(-111), by the number of atoms", "Clusters of 3 atoms on bare monoclinic HfO₂(-111), by the metal", "Clusters of 3 Ta atoms, by the substrate"], "slab": "The slab was cut from the bulk crystal, with 3 trilayers, of which the lowest is held. Its back is bare and relaxed. Its cell has 108 atoms.", "method": "Plane-wave PAW DFT, with a dipole correction, a 2×2 k-mesh and 0.03 eV of Gaussian smearing, from which the energies are extrapolated to none. r²SCAN+rVV10 (cutoff 570 eV) chose the structures. PBEsol (510 eV) and rev-vdW-DF2 (510 eV) relaxed those again wherever they give a value, with no wider search. All are on r²SCAN+rVV10's lattice. In the DFT code each final energy had a search for lower electronic states with collinear spins, which doesn't try every magnetic order. There is no spin–orbit, zero-point or thermal term, and no vibrations were calculated. The free atom is in each method's lowest state, which needn't be the real atom's.", "search": "The learned potentials PET-MAD-S v1.6.0 and PET-OMat-S v1.0.0 (with D3) and a third one relaxed 370 random, grown and altered starts, and any that split or came within 4.3 Å of its periodic image was dropped. r²SCAN+rVV10 at 450 eV on a 1×1 k-mesh shifted off Γ began to relax 20 of their low structures, and went on with 5, of which 2 had the full settings. A potential also chose some of the relaxations' steps, but every structure here ends on DFT's own forces (at most 0.06 eV/Å, or 0.08 in the other relaxed methods).", "definitions": "A cluster is heaped if an atom sits on top of others, or stands over 1.2 Å above one and clearly further from the slab, so an upright one counts. Any other is called flat, and can be tilted, puckered or even three-dimensional. Either may be a saddle. One under which a bond of the slab has parted counts apart, as reacted. Reactions, alloying and defects weren't searched for. But for their difference, the energies are of the lower of flat and heaped, and a positive binding is a gain.", "known_errors": "This method missed our own marks against measurements. In r²SCAN+rVV10, dimers' binding on metals had a median error of 47% (0.09 eV; always guessing the measured median gives 34%), too strong in 6 of 14, with the right sign in 10 of 11 changes over 0.1 eV. Lone atoms' binding, nearly all on metals, had a median error of 26% (0.53 eV; always guessing the measured median gives 15%), too strong in 21 of 26, with the right sign in 48 of 62 changes over 0.1 eV. Whether the flat cluster of six is the lower gave the observed wetting in 50 of 59 pairs, and wrongly said 'wets' in 9 and 'does not wet' in 0, while guessing that metals alone are wetted gets 50. No nitride, silica or passivated face was among these. A search of twice the effort from another seed, on 25 random pairs of this sort, ended over 0.1 eV lower for 8 of 129 structures and as much higher for 1 (by at most 1.2 eV, or 11% of that one's binding against free atoms). It found 6 forms that the first hadn't, and missed 3. With a denser mesh (and a metal one layer thicker) or a wider sheet, the binding per atom of 12 clusters of four against free atoms moved by at most 0.09 eV (2%). Heaped less flat moved by at most 0.11 eV (10% of its mean size), but for one case whose new search missed the lowest heap, by 2.0 eV.", "doubts": ["Some of these results are doubtful; see the notes after them."], "energies_eV": {"heaped less flat, for the whole cluster (positive if flat is lower)": {"r²SCAN+rVV10": 2.34, "PBEsol": 2.47, "rev-vdW-DF2": 2.25}, "binding per atom, against lone adatoms": {"r²SCAN+rVV10": 2.0, "PBEsol": 2.22, "rev-vdW-DF2": 2.1}, "binding of the last atom, against a lone adatom": {"r²SCAN+rVV10": 3.46, "PBEsol": 3.96, "rev-vdW-DF2": 3.72}, "energy per atom over the bulk metal": {"r²SCAN+rVV10": 2.74, "PBEsol": 2.74, "rev-vdW-DF2": 2.63}, "binding per atom, against free atoms": {"r²SCAN+rVV10": 5.56, "PBEsol": 6.2, "rev-vdW-DF2": 5.63}}, "agreement_on_the_sign": {"heaped less flat, for the whole cluster (positive if flat is lower)": "all 3 methods agree", "binding per atom, against lone adatoms": "all 3 methods agree"}, "structures_in_r²SCAN+rVV10": {"surface_cell_ang": [[11.87, 0.0], [-4.94, 11.03]], "flat": {"shape": "planar", "raised_atoms": 0, "distances_between_neighbours_ang": [2.42, 2.62, 2.75], "each_atom's_nearest_in_the_slab_ang": ["O 2.14, O 2.30", "O 2.15", "O 2.14, O 2.18"], "heights_over_the_clean_slab's_highest_atom_but_H_ang": [0.91, 1.27, 0.73], "largest_move_of_a_slab_atom_but_H_ang": 0.3, "bader_charge_e": 1.05, "atoms'_Hirshfeld_moments_muB": [0.4, 0.4, 0.1], "moment_of_the_cell_muB": 1.0, "highest_filled_and_lowest_empty_level_on_the_mesh_from_the_vacuum_eV": [-3.8, -2.89], "binding_within_the_cluster_lifted_off_and_frozen_eV": 8.76, "binding_of_that_frozen_cluster_to_the_slab_eV": 7.93, "distance_to_its_periodic_image_ang": 9.6, "atoms_from_its_middle_ang": ["Ta -0.96 -1.14 -0.06", "Ta 1.32 -0.41 0.30", "Ta -0.36 1.54 -0.24"], "nearest_slab_atoms_ang": ["O -0.51 3.58 -0.86", "O -1.42 -1.05 -2.15", "O 2.51 -0.90 -1.42", "O -0.68 1.40 -2.39", "O -1.08 -3.27 -0.90", "Hf 0.57 -0.39 -2.41", "Hf 0.74 2.97 -2.49", "Hf -2.65 0.75 -2.06", "Hf -2.78 -2.68 -1.95", "O -3.84 -0.85 -1.44", "O -3.20 2.87 -1.50"]}, "heaped": {"shape": "planar", "raised_atoms": 1, "distances_between_neighbours_ang": [2.53, 2.54, 2.61], "each_atom's_nearest_in_the_slab_ang": ["O 2.08", "O 2.06, O 2.10", "O 4.07"], "heights_over_the_clean_slab's_highest_atom_but_H_ang": [1.14, 0.98, 3.26], "largest_move_of_a_slab_atom_but_H_ang": 0.47, "bader_charge_e": 0.77, "atoms'_Hirshfeld_moments_muB": [-0.7, 0.4, 1.0], "moment_of_the_cell_muB": 1.0, "highest_filled_and_lowest_empty_level_on_the_mesh_from_the_vacuum_eV": [-3.64, -2.78], "binding_within_the_cluster_lifted_off_and_frozen_eV": 9.04, "binding_of_that_frozen_cluster_to_the_slab_eV": 5.3, "distance_to_its_periodic_image_ang": 10.5, "atoms_from_its_middle_ang": ["Ta 0.71 1.14 -0.65", "Ta -0.82 -0.87 -0.81", "Ta 0.11 -0.26 1.46"], "nearest_slab_atoms_ang": ["O -2.63 -1.25 -1.74", "O 1.13 1.31 -2.68", "O 0.06 -2.32 -2.06", "O -0.65 -0.31 -3.73", "Hf -1.05 1.71 -3.03", "Hf 1.44 -0.77 -2.88", "Hf -1.64 -2.23 -3.42", "O 3.48 2.35 -1.77", "Hf 2.01 3.32 -2.73"]}}, "lone_adatom": {"binding_against_the_free_atom_eV": {"r²SCAN+rVV10": 3.57, "PBEsol": 3.98, "rev-vdW-DF2": 3.53}, "in_r²SCAN+rVV10": {"each_atom's_nearest_in_the_slab_ang": ["O 1.93, O 2.16"], "heights_over_the_clean_slab's_highest_atom_but_H_ang": [0.68], "largest_move_of_a_slab_atom_but_H_ang": 0.35, "bader_charge_e": 0.54, "atoms'_Hirshfeld_moments_muB": [0.8], "moment_of_the_cell_muB": 1.0, "highest_filled_and_lowest_empty_level_on_the_mesh_from_the_vacuum_eV": [-4.09, -2.88]}}, "free_atom's_unpaired_electrons": {"r²SCAN+rVV10": 3.0, "PBEsol": 3.0, "rev-vdW-DF2": 3.0, "HSE06+D3(BJ)": 3.0}, "bulk_metal_cohesive_energy_eV": {"r²SCAN+rVV10": 8.3, "PBEsol": 8.93, "rev-vdW-DF2": 8.26}, "clean_slab_in_r²SCAN+rVV10": {"band_edges_from_the_vacuum_on_a_2x2_mesh_through_Gamma_eV": [-6.84, -2.35]}, "other_runs": "Those of the lone adatom, the clean slab and the other references are in this pair's record of two atoms, and each smaller cluster's in its own.", "notes_on_the_results": {"doubts": ["With 1 and 2 Ta a reacted structure lies lower in r²SCAN+rVV10, so the intact ones that the energies use are only metastable."]}, "run_times": ["relaxations with a learned potential, and not DFT, 4 runs (111 atoms): 1 to 21 s each on one shared H100.", "search for a cluster's structures on the learned potential PET-MAD-S v1.6.0 (111 atoms): 651 s on 8 vCPUs (Intel Xeon).", "search for a cluster's structures on the learned potential PET-OMat-S v1.0.0 (111 atoms): 467 s on 8 vCPUs (Intel Xeon).", "r²SCAN+rVV10 points of a first look at a cluster, in the DFT code, 12 runs (111 atoms): 529 to 3,080 s each on 8 vCPUs (AMD EPYC, Intel Xeon).", "r²SCAN+rVV10 points of a first look at a cluster (first steps chosen on PET-MAD-S v1.6.0, corrected to them), in the DFT code, 4 runs (111 atoms): 434 to 1,151 s each on 8 vCPUs (AMD EPYC, Intel Xeon).", "r²SCAN+rVV10 points of a first look at a cluster (first steps chosen on PET-OMat-S v1.0.0, corrected to them), in the DFT code, 4 runs (111 atoms): 394 to 2,649 s each on 8 vCPUs (AMD EPYC, Intel Xeon).", "r²SCAN+rVV10 points that relax a cluster (first steps chosen on PET-OMat-S v1.0.0, corrected to them), in the DFT code, 2 runs (111 atoms): 221 to 267 s each on 8 vCPUs (AMD EPYC).", "r²SCAN+rVV10 points that relax a cluster (first steps chosen on PET-MAD-S v1.6.0, corrected to them), in the DFT code (111 atoms): 569 s on 8 vCPUs (AMD EPYC).", "r²SCAN+rVV10 points that relax a cluster, in the DFT code, 2 runs (111 atoms): 2,096 to 2,404 s each on 8 vCPUs (AMD EPYC).", "r²SCAN+rVV10 points that relax a cluster, with the search for lower states (first steps chosen on PET-OMat-S v1.0.0, corrected to them), in the DFT code (111 atoms): 2,656 s on 16 vCPUs (AMD EPYC 9755).", "r²SCAN+rVV10 points that relax a cluster, with the search for lower states, in the DFT code (111 atoms): 2,168 s on 16 vCPUs (AMD EPYC).", "PBEsol points that relax a cluster, with the search for lower states (first steps chosen on PET-OMat-S v1.0.0, corrected to them), in the DFT code (111 atoms): 1,120 s on 16 vCPUs (Intel Xeon).", "rev-vdW-DF2 points that relax a cluster, with the search for lower states (first steps chosen on PET-OMat-S v1.0.0, corrected to them), in the DFT code (111 atoms): 433 s on 16 vCPUs (AMD EPYC).", "r²SCAN+rVV10 single points of a cluster lifted off its slab, with the search for lower states, in the DFT code, 2 runs (3 atoms): 315 to 987 s each on 8 vCPUs (Intel Xeon).", "PBEsol points that relax a cluster, with the search for lower states, in the DFT code (111 atoms): 887 s on 16 vCPUs (AMD EPYC).", "rev-vdW-DF2 points that relax a cluster, with the search for lower states, in the DFT code (111 atoms): 1,903 s on 16 vCPUs (AMD EPYC 9755)."]}